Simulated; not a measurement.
{"property": "how strain changes a point defect's energies", "host": "polar orthorhombic HfO2", "formula": "HfO2", "defect": "Al on a site of Hf paired with an interstitial H", "symbol": "Al_Hf–H_i", "method": "Plane-wave PAW DFT, in a supercell of 144 sites with one k-point away from Γ, Gaussian smearing of 0.01 eV and no symmetry, at 0 K and without vibrations, dispersion or spin–orbit coupling. Each charge starts from its own lowest site, structure and spin, which a search of many sites, rebonded shapes and random moves had found in r²SCAN and HSE06, without strain and with an older build. HSE06 relaxed the atoms to 0.005 eV/Å without strain, and to 0.01 at each strain of the series. DD-r²SCAN and r²SCAN each moved the atoms again, without strain. Each method has its own lattice and elastic constants, and its cutoff's middle is 510 eV in HSE06, 570 eV in DD-r²SCAN and 570 eV in r²SCAN. DD-r²SCAN is a dielectric-dependent global hybrid on r²SCAN, whose 21.2% of exact exchange is the inverse of r²SCAN's optical permittivity. Each relaxed cell was searched for lower electronic states. A strained one starts from the unstrained structure and magnetic order, so another form may come lower under strain. Dipoles come from the stress less the perfect supercell's, averaged over the defect's own symmetry. Charged formation energies have Kumagai and Oba's correction, with r²SCAN's static permittivity and its slope in the strain. Their dipoles take the band edge's own slope, in place of the program's estimated offset.", "known_error": "Against measurements, and as a share of their mean size, HSE06 missed the volumes of 12 dopants in Si, Ge, GaAs and diamond by 20% on average, the pressure shifts of 16 levels in Si, Ge, GaAs and InP by 19%, and the traceless dipoles of 6 defects in Si and diamond by 26%, with every clear sign right. Most of those levels' shifts are largely the band's own. No other host was checked, and so no oxide or nitride.", "definitions": "Strain and stress are positive in tension. The conventional cell's a lies along x and its b in the plane of x and y, and tensors are listed as xx, yy, zz, yz, xz and xy. The elastic dipole is minus the formation energy's slope in the strain, with the atoms' chemical potentials fixed. The relaxation volume is that energy's slope in the pressure, where 1 Å³ is 6.24 meV/GPa. It's the crystal's change of volume at a fixed number of sites. An atom's listed neighbours are only its nearest, and may leave out bonds that are over about a tenth longer. A charged defect's values depend on where its electrons go, and have the Fermi level tied to the valence band's top unless they name the conduction band. Where a strain splits either edge, dipoles and slopes take its mean, while the series takes the highest valence state and the lowest conduction one. Under biaxial strain the crystal is a film on the named plane with a free face, and under uniaxial stress a bar along the named direction with free sides, both by linear elasticity. The values hold only for the printed form and its copies under the host's symmetry. Any form on an unlike site or along an unlike bond wasn't strained, though it can lie close in energy and have slopes of the other sign.", "notes": ["By the search it can also take the charge +1, at which it wasn't strained."], "host_crystal": {"space_group": "Pca2_1", "a_b_c_Å": {"HSE06": [5.245, 5.034, 5.061], "DD-r²SCAN": [5.226, 5.017, 5.043], "r²SCAN": [5.246, 5.03, 5.059]}, "volume_per_atom_Å3": {"HSE06": 11.14, "DD-r²SCAN": 11.02, "r²SCAN": 11.12}, "bulk_modulus_GPa": {"HSE06": 222, "DD-r²SCAN": 235, "r²SCAN": 223}, "elastic_constants_in_HSE06_GPa": {"C11": 384, "C12": 146, "C13": 108, "C22": 425, "C23": 134, "C33": 416, "C44": 100, "C55": 93, "C66": 137}, "band_gap_eV": {"HSE06": 6.09, "DD-r²SCAN": 6.9, "r²SCAN": 4.94}, "gap_under_pressure_meV_per_GPa": {"HSE06": 8.8, "DD-r²SCAN": 11.3, "r²SCAN": 11.1}, "dipole_to_add_per_unit_charge_for_the_conduction_band_in_HSE06_eV": [-0.1, 2.9, 3.4, 0.0, 0.0, 0.0]}, "states": [{"charge": 0, "net_spin_μB": 0, "structure_in_HSE06": {"point_group_within_0.1_Å": "1", "in_words": "One Al has 6 O at 1.88 to 2.02 Å and 1 H at 2.18 Å, and lies 0.42 Å from a site of Hf, which in the perfect crystal has 7 neighbours at a mean 2.15 Å. One H lies between the sites, with 1 O at 0.97 Å. The host's other largest moves are O by 0.36 Å.", "nearest_atoms_Å": ["Al -0.87 -0.31 0.57", "H 0.88 0.30 -0.58", "O 0.27 1.02 -0.34", "O -1.11 0.68 2.14", "O -2.30 0.65 -0.31", "O -1.84 -1.62 1.59", "O -1.49 -1.59 -0.87", "O 0.70 -1.25 1.43"]}, "Bader_charges_and_volumes_in_HSE06": "Al +2.59 e and 3.4 Å³; H +0.60 e and 1.3 Å³; the perfect host's Hf +2.78 e and 9.7 Å³; the perfect host's O -1.39 e and 11.9 Å³", "elastic_dipole_eV": {"HSE06": [3.5, -7.5, -0.8, 3.5, -5.6, -0.5], "DD-r²SCAN": [2.9, -7.8, -1.1, 3.7, -5.9, -0.5], "r²SCAN": [3.3, -7.1, -0.8, 3.4, -5.6, -0.5]}, "relaxation_volume_Å3": {"HSE06": -0.8, "DD-r²SCAN": -1.1, "r²SCAN": -0.8}, "slopes_of_the_formation_energy": {"meV_per_%_of_biaxial_strain": {"(0 0 1)": {"HSE06": 35, "DD-r²SCAN": 42, "r²SCAN": 33}}, "meV_per_%_of_strain_under_uniaxial_stress": {"[1 0 0]": {"HSE06": -58, "DD-r²SCAN": -55, "r²SCAN": -56}}}}, {"charge": -2, "net_spin_μB": 0, "structure_in_HSE06": {"point_group_within_0.1_Å": "1", "in_words": "One H lies between the sites, with 1 Hf at 1.98 Å, 5 O at 2.11 to 2.36 Å and 2 Hf at 2.13 to 2.17 Å. One Al has 6 O at 1.90 to 2.07 Å, and lies 0.27 Å from a site of Hf, which in the perfect crystal has 7 neighbours at a mean 2.15 Å. One O has 2 Hf at 2.07 to 2.12 Å, 1 H at 2.11 Å, 2 Hf at 2.29 to 2.40 Å and 1 O at 2.46 Å, and lies 0.69 Å from a site of O, which in the perfect crystal has 3 neighbours at a mean 2.10 Å. The host's other largest moves are O by 0.30 Å.", "nearest_atoms_Å": ["Al -2.42 -0.53 0.34", "O 1.57 0.78 -1.04", "H 0.86 -0.24 0.67", "O -2.77 0.40 1.96", "O -1.33 0.83 -0.48", "O -3.93 0.40 -0.49", "Hf 0.73 -0.63 2.61", "O -0.98 -1.58 1.29", "O -3.13 -1.86 -1.02", "Hf 0.34 1.83 0.26", "O -3.50 -1.90 1.44", "Hf 0.78 -0.61 -2.44", "Hf 2.93 -0.56 0.23", "O 1.83 -2.11 1.47", "O -0.15 1.15 2.17", "O 2.55 0.37 2.08", "Hf 3.27 1.97 -2.25", "O 2.51 0.39 -3.28", "O -0.44 -1.75 -1.27"]}, "Bader_charges_and_volumes_in_HSE06": "H -0.56 e and 5.5 Å³; Al +2.59 e and 3.6 Å³; O -1.39 e and 11.3 Å³", "elastic_dipole_eV": {"HSE06": [1.1, -0.1, 6.2, 6.3, -4.0, -1.6], "DD-r²SCAN": [0.3, -0.3, 6.5, 6.8, -3.7, -1.7], "r²SCAN": [1.0, 0.0, 6.6, 6.3, -3.8, -1.6]}, "relaxation_volume_Å3": {"HSE06": 1.8, "DD-r²SCAN": 1.6, "r²SCAN": 1.9}, "relaxation_volume_with_the_Fermi_level_at_the_conduction_band_Å3": {"HSE06": -1.0, "DD-r²SCAN": -2.1, "r²SCAN": -1.6}, "slopes_of_the_formation_energy": {"meV_per_%_of_biaxial_strain": {"(0 0 1)": {"HSE06": 27, "DD-r²SCAN": 39, "r²SCAN": 29}}, "meV_per_%_of_strain_under_uniaxial_stress": {"[1 0 0]": {"HSE06": -1, "DD-r²SCAN": 8, "r²SCAN": 1}}}}], "levels": [{"transition": "(0/-2)", "above_the_valence_band_eV": {"HSE06": 4.47, "DD-r²SCAN": 4.89, "r²SCAN": 3.62}, "growth_of_its_distance_from_the_valence_band_meV_per_GPa": {"HSE06": 8, "DD-r²SCAN": 8, "r²SCAN": 9}, "growth_of_its_distance_from_the_conduction_band_meV_per_GPa": {"HSE06": 1, "DD-r²SCAN": 3, "r²SCAN": 2}}], "agreement_of_the_methods": "Each of the defect's volumes and slopes has 3 methods. Of the 8 that aren't close to zero, they differ on the sign of 1 (the uniaxial slope for the charge -2 on [1 0 0]), and their range is a median 25% of the largest size. They agree on the order of the charges' volumes.", "series_in_HSE06": {"hydrostatic_pressure": {"volume_change_%": [-1.5, 0.0, 1.5], "pressure_GPa": [3.48, 0.0, -3.15], "band_gap_eV": [6.121, 6.085, 6.062], "charge_0": {"change_in_formation_energy_meV": [-25, 0, 9], "mean_distance_from_Al_to_its_6_nearest_O_Å": [1.953, 1.959, 1.964], "mean_distance_from_H_to_its_1_nearest_O_Å": [0.975, 0.974, 0.972]}, "charge_-2": {"change_in_formation_energy_meV": [23, 0, -43], "mean_distance_from_H_to_its_3_nearest_Hf_Å": [2.085, 2.092, 2.098], "mean_distance_from_Al_to_its_6_nearest_O_Å": [1.98, 1.984, 1.988]}, "(0/-2)_above_the_valence_band_eV": [4.494, 4.471, 4.445]}, "biaxial_strain_on_(0 0 1)": {"strain_%": [-2.0, -1.0, 0.0, 1.0, 2.0], "stress_GPa": [-10.51, -5.04, 0.0, 4.52, 8.34], "volume_change_per_unit_strain": 1.42, "band_gap_eV": [6.093, 6.098, 6.085, 6.081, 6.102], "rise_of_the_valence_top_beyond_its_mean_slope_meV": [17, -2, 0, -3, -18], "charge_0": {"change_in_formation_energy_meV": [-130, -51, 0, 18, -4], "mean_distance_from_Al_to_its_6_nearest_O_Å": [1.951, 1.955, 1.959, 1.961, 1.962], "mean_distance_from_H_to_its_1_nearest_O_Å": [0.982, 0.977, 0.974, 0.97, 0.968]}, "charge_-2": {"change_in_formation_energy_meV": [-229, -62, 0, 0.0, -69], "mean_distance_from_H_to_its_3_nearest_Hf_Å": [2.063, 2.078, 2.092, 2.106, 2.121], "mean_distance_from_Al_to_its_6_nearest_O_Å": [1.979, 1.982, 1.984, 1.987, 1.988]}, "(0/-2)_above_the_valence_band_eV": [4.421, 4.465, 4.471, 4.462, 4.438]}, "uniaxial_stress_along_[1 0 0]": {"strain_%": [-1.0, 0.0, 1.0], "stress_GPa": [-3.36, 0.0, 3.11], "volume_change_per_unit_strain": 0.54, "band_gap_eV": [6.071, 6.085, 6.102], "charge_0": {"change_in_formation_energy_meV": [51, 0, -65], "mean_distance_from_Al_to_its_6_nearest_O_Å": [1.959, 1.959, 1.958], "mean_distance_from_H_to_its_1_nearest_O_Å": [0.972, 0.974, 0.975]}, "charge_-2": {"change_in_formation_energy_meV": [-20, 0, -13], "mean_distance_from_H_to_its_3_nearest_Hf_Å": [2.093, 2.092, 2.097], "mean_distance_from_Al_to_its_6_nearest_O_Å": [1.988, 1.984, 1.98]}, "(0/-2)_above_the_valence_band_eV": [4.435, 4.471, 4.497]}}, "run_times": ["HSE06 relaxation and search for lower states of the perfect supercell, in the DFT code (144 atoms): 43 s on one H200.", "HSE06 relaxation and search for lower states, in the DFT code, 2 runs (145 atoms): 39 to 42 s each on one H200.", "HSE06 relaxations and searches for lower states under strain of the perfect supercell, in the DFT code, 3 runs (144 atoms): 71 to 142 s each on one H200.", "HSE06 relaxations and searches for lower states under strain, in the DFT code, 2 runs (145 atoms): 266 to 277 s each on one H200.", "DD-r²SCAN relaxation and search for lower states of the perfect supercell, in the DFT code (144 atoms): 57 s on one H100.", "DD-r²SCAN relaxation and search for lower states, in the DFT code, 2 runs (145 atoms): 51 to 52 s each on one H200.", "r²SCAN relaxation and search for lower states of the perfect supercell, in the DFT code (144 atoms): 171 s on 16 vCPUs (AMD EPYC).", "r²SCAN relaxation and search for lower states, in the DFT code, 2 runs (145 atoms): 167 to 198 s each on 16 vCPUs (AMD EPYC, Intel Xeon)."]}